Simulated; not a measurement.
{"property": "local vibrational modes of a defect", "host": "monoclinic ZrO₂", "formula": "ZrO2", "defect": "C on a site of O paired with Ca on a site of Zr", "symbol": "C_O–Ca_Zr", "charge": "-2", "space_group_of_the_host": "P2_1/c", "series": ["Local modes of C on a site of O paired with another defect, in monoclinic ZrO₂", "Local modes of C_O–Ca_Zr in monoclinic ZrO₂, by charge", "Local modes of C_O–Ca_Zr(-2) across hosts"], "method": "Every value is calculated by DFT, and not measured, in the plane-wave PAW program VASP 6.6.1, and is in the meta-GGA r²SCAN unless it's under another method's name. The cell has 72 sites, on the lattice of r²SCAN in our DFT code, with one mean-value k-point, a cutoff of 500 eV and the PAW files C_GW_new, Ca_sv_GW, O_GW_new and Zr_sv_GW. Its charge has a uniform background, and its forces no correction for that. Each run began with a rough one in PBEsol, from neutral atoms, whose mismatch in charge can set off a BRMIX warning there. The form and spin that it starts from were the lowest at this charge in HSE06, in a search of many sites, shapes and spins in our DFT code, on an earlier build, in which this charge is stable for some Fermi levels. That leaves out states whose carrier spreads into the host's bands. Such a search misses a lower form in about 4% of cases. r²SCAN relaxed that start, and moved the light atom (C#1) by ±0.02 Å along three axes. The other force constants began as the perfect supercell's in r²SCAN, with guessed springs for new bonds. Those that a local mode needs were then calculated, by further moves along it, until at least 95% of it lay along calculated moves. That analysis is by our own code. To compare methods, the screened hybrid HSE06 and the GGAs PBEsol and RPBE were each set to relax the defect in that cell, and to move one light atom there along its stiffest axis. All keep that one lattice. Each method's own would change its values. There is no dispersion term, spin–orbit coupling, temperature or zero-point expansion of the lattice.", "lab_check": "For modes of heavier atoms, r²SCAN passed a check against 45 measured lines in semiconductors, with none in an oxide. It found no mode for one. Its harmonic values of the rest were 2.0% off on average and 9% at worst, and its changes between defects in one host were 8% off, with the right sign in 269 of the 270 that were over 3%. HSE06 was about 2% off, and PBEsol and RPBE 3 to 4% too low. Over both H and heavier atoms, 45 isotope shifts were 4.6% off. Most of the measured lines were read in abstracts, reviews and tables, and no mode in a gap of the host's bands was among them.", "known_error": "In 95 defects in oxides, nitrides and other crystals with wide gaps, a cell of about twice this size changed local modes by 0.5% on average and 2.6% at most, but for one that relaxed otherwise. A 2×2×2 k-mesh changed those of about 120 defects by 0.2% on average and 3% at most. Harder PAW files at 950 eV changed 115 defects' modes by 0.5% on average and 7% at most. Moving every atom changed three defects' by at most 0.2%. A mode near a band's edge can count as local in one cell and not in another, and one can be missed if it's weakly localised, above all in a gap, or if it lies mostly on a displaced neighbour. Under 1,000 cm⁻¹ HSE06's values, which come from its forces, are now and then rough. ", "definitions": "A local mode here lies outside the perfect crystal's phonon bands (over 1% above their top, or in a gap and 2.5% clear of them), and has at least 30% of its kinetic energy on the light atoms and their neighbours. The defect's other atoms may have modes of their own, which are given apart, and only where they were calculated and lie over 2% above the bands. The point group is that of the atoms within about 3 Å of the defect, to 0.05 Å. Modes that it makes degenerate are given as one, at their mean, since the cell's shape and its k-points can split them, and can lower the point group too. Wavenumbers are harmonic unless they're called anharmonic, and are for each element's commonest isotope. Whether a mode shows in infrared absorption or Raman scattering isn't calculated. A light atom's force constants and own wavenumbers are with every other atom held, along its three principal axes, and aren't lines of a spectrum. Its quartiles are those of the wavenumbers among which its kinetic energy along that axis is shared once all atoms move. Inside the host's bands these are rough, since they rest mostly on the perfect crystal's force constants, and are no sharp lines. A small v is a vacancy.", "notes": ["In the search this charge was stable over less than 0.15 eV of Fermi levels in HSE06, so it may not occur in equilibrium."], "structure_in_r²SCAN": {"shape": "One C lies between the sites, with 1 O at 1.54 Å and 3 Zr at 2.18 to 2.38 Å. One Ca lies on a 7-fold site of Zr, with 6 O at 2.18 to 2.38 Å. A 3-fold site of O is empty, 1.32 Å from the C and 2.25 Å from the Ca. Those two atoms are 3.33 Å apart.", "point_group": "C1", "atoms_Å": {"C#1": "0.000 0.000 0.000", "O#2": "0.020 1.002 -1.167", "Zr#3": "1.061 1.816 0.555", "Zr#4": "-1.907 -0.874 0.847", "Zr#5": "1.323 -0.488 -1.917", "Ca#6": "0.551 -0.498 3.243"}, "largest_force_left_eV/Å": 0.009}, "electrons_in_r²SCAN": {"net_spin_μB": 0, "least_gap_within_one_spin_at_the_k_point_eV": 2.5, "energies_of_other_net_spins_above_it_unrelaxed_eV": {"2 μB": 2.38}}, "top_of_the_host's_phonon_bands_in_r²SCAN": "806 cm⁻¹, from the force constants of a perfect cell of 144 sites. Those lack the long-range field of the longest longitudinal optical waves, which may lie higher, or in a gap. Without that field a gap among the optical bands can also close, and a mode in it then isn't listed.", "local_modes": "In r²SCAN none was found about C#1, whose motion is shared among the host's own modes, or only weakly localised.", "light_atoms_in_r²SCAN": [{"atom": "C#1", "neighbours_Å": {"O#2": 1.539, "Zr#3": 2.175, "Zr#4": 2.263, "Zr#5": 2.38}, "principal_axes": [{"axis": "-0.60 -0.72 0.36", "force_constant_eV/Å²": 23.2, "own_wavenumber_cm⁻¹": 725, "quartiles_cm⁻¹": [640, 800, 800]}, {"axis": "0.42 0.11 0.90", "force_constant_eV/Å²": 9.22, "own_wavenumber_cm⁻¹": 457, "quartiles_cm⁻¹": [300, 440, 560]}, {"axis": "-0.68 0.69 0.24", "force_constant_eV/Å²": 8.8, "own_wavenumber_cm⁻¹": 447, "quartiles_cm⁻¹": [360, 430, 500]}]}], "own_wavenumber_of_C#1_along_its_stiffest_axis": {"by_method_cm⁻¹": {"r²SCAN": 725, "HSE06": 742, "PBEsol": 730, "RPBE": 718}, "methods'_range_as_%_of_their_mean": 3.3}, "bonds_by_method_Å": {"C#1–O#2": {"r²SCAN": 1.539, "HSE06": 1.52, "PBEsol": 1.508, "RPBE": 1.543}}, "host_crystal": {"primitive_cell_Å": ["5.1534 0.0000 -0.0098", "0.0000 5.2249 0.0000", "-0.8617 0.0000 5.2606"], "supercell_matrices": {"72 sites": [[-1, 1, 1], [-1, -1, 1], [1, 0, 2]]}}, "run_times": ["r²SCAN relaxation, force constants and local modes, in VASP, in the small cell (72 atoms): 1,442 s on 16 vCPUs (AMD EPYC).", "HSE06 relaxation and displacements, in VASP, in the small cell (72 atoms): 3,545 s on 32 vCPUs (AMD EPYC).", "PBEsol relaxation and displacements, in VASP, in the small cell (72 atoms): 300 s on 16 vCPUs (Intel Xeon).", "RPBE relaxation and displacements, in VASP, in the small cell (72 atoms): 490 s on 16 vCPUs (AMD EPYC).", "r²SCAN single point at another spin, in VASP, in the small cell (72 atoms): 275 s on 16 vCPUs (AMD EPYC)."]}